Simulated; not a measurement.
{"material": "amorphous La₄₉Si₃₉Al₁₂ oxynitride with 31% N", "family": "silicate, aluminate and oxynitride glasses", "design": {"Al": 12, "Mg": 0, "Sr": 0, "La": 49, "Y": 0, "Sc": 0, "Ta": 0, "Ti": 0, "nitrogen": 31}, "nominal_atomic_percent": {"La": 19.86, "Si": 15.8, "Al": 4.86, "O": 41.04, "N": 18.44}, "method": "One small cell of this glass, which a learned potential quenched from the melt. r²SCAN in the DFT code relaxed the atoms without spin, in a cell whose volume the potential had set, and HSE06 was run on the result. A gap lies between a cell's highest filled and lowest empty levels at Γ, so tail and defect states count. The formation energy is from the elements' crystals and O₂ and N₂ molecules, with no correction. The quench is many orders of magnitude faster than any real melt's, and the glass has no hydrogen or pores, so a deposited film may be denser or lighter. This composition may crystallise, unmix or lose nitrogen when it is really melted.", "check_against_measurements": "None of these values has been checked against measurements.", "atoms_in_the_cell": {"Al": 4, "La": 16, "N": 14, "O": 33, "Si": 12}, "shows_crystalline_order": false, "formation_energy_ev_per_atom": -2.772, "r2scan_gap_ev": 3.038, "hse06_gap_ev": 3.898, "relaxation": {"converged": true, "steps": 6, "energy_change_ev": -0.163, "largest_force_left_ev_per_angstrom": 0.05}, "structure_from_the_learned_potential": {"cubic_cell_side_angstrom": 10.491, "positions_angstrom": {"Al": [[4.478, 1.165, 6.779], [6.244, 0.89, 1.006], [2.157, 8.433, 0.434], [8.674, 2.782, 4.018]], "La": [[6.088, 8.635, 6.629], [8.25, 1.022, 7.149], [3.218, 0.299, 3.34], [1.749, 9.719, 7.246], [2.722, 1.808, 9.721], [4.261, 6.208, 8.765], [7.698, 4.347, 10.082], [10.019, 0.792, 1.113], [1.795, 3.118, 5.919], [4.949, 4.059, 4.307], [8.792, 5.468, 6.731], [7.841, 8.321, 10.1], [1.099, 6.804, 3.051], [4.883, 7.226, 1.952], [7.977, 8.849, 3.6], [0.631, 5.952, 9.782]], "N": [[8.13, 9.276, 7.993], [1.017, 4.551, 1.988], [4.629, 1.17, 4.998], [4.505, 3.586, 9.236], [9.92, 3.412, 10.464], [5.425, 8.206, 9.371], [2.108, 7.725, 5.508], [2.736, 9.593, 9.599], [8.655, 5.009, 1.69], [10.003, 9.905, 6.155], [9.515, 2.479, 2.481], [10.472, 7.5, 7.392], [7.115, 10.366, 5.241], [2.833, 3.17, 3.805]], "O": [[6.611, 5.935, 3.418], [10.002, 10.181, 3.391], [9.252, 6.861, 3.501], [3.501, 3.639, 1.197], [4.618, 6.762, 6.283], [0.187, 1.21, 9.021], [2.139, 6.203, 7.882], [7.827, 0.275, 0.565], [4.547, 10.117, 7.719], [2.706, 8.694, 2.115], [1.523, 0.633, 4.973], [6.527, 4.663, 7.761], [5.863, 0.5, 2.722], [4.562, 8.557, 4.378], [6.862, 8.233, 1.709], [0.427, 7.984, 0.619], [5.912, 2.006, 7.5], [8.728, 6.139, 9.198], [1.866, 1.786, 1.6], [3.594, 6.168, 3.819], [1.291, 3.57, 8.549], [6.015, 2.692, 0.875], [2.816, 1.454, 7.356], [9.166, 3.225, 7.929], [5.515, 5.286, 0.539], [4.281, 3.773, 6.53], [8.552, 4.512, 4.457], [0.648, 5.347, 5.833], [9.685, 1.849, 5.196], [4.969, 0.34, 10.366], [6.949, 2.404, 4.248], [8.2, 7.666, 5.915], [2.837, 6.791, 0.139]], "Si": [[10.389, 2.837, 8.974], [1.256, 6.688, 6.588], [6.158, 0.931, 4.344], [5.348, 3.528, 7.759], [4.883, 3.787, 0.375], [9.24, 8.576, 6.898], [9.946, 3.871, 1.636], [10.405, 0.359, 4.83], [3.703, 7.317, 5.027], [8.205, 5.601, 3.202], [2.211, 3.325, 2.257], [4.453, 9.594, 9.358]]}}, "structure_relaxed_by_dft": {"cubic_cell_side_angstrom": 10.491, "positions_angstrom": {"Al": [[4.518, 1.147, 6.805], [6.221, 0.92, 1.03], [2.17, 8.432, 0.423], [8.671, 2.756, 4.013]], "La": [[6.063, 8.579, 6.593], [8.243, 0.97, 7.143], [3.193, 0.305, 3.35], [1.701, 9.722, 7.256], [2.734, 1.842, 9.716], [4.226, 6.234, 8.799], [7.72, 4.291, 10.078], [10.014, 0.829, 1.084], [1.845, 3.096, 5.921], [4.988, 4.049, 4.297], [8.776, 5.426, 6.729], [7.802, 8.326, 10.11], [1.144, 6.792, 2.994], [4.915, 7.258, 1.97], [8.057, 8.846, 3.617], [0.59, 5.987, 9.767]], "N": [[8.125, 9.275, 7.986], [1.045, 4.549, 1.958], [4.616, 1.194, 5.021], [4.538, 3.601, 9.227], [9.948, 3.346, 10.473], [5.432, 8.207, 9.444], [2.056, 7.702, 5.489], [2.738, 9.576, 9.565], [8.699, 5.021, 1.676], [9.977, 9.849, 6.108], [9.562, 2.49, 2.507], [10.424, 7.468, 7.404], [7.09, 10.338, 5.212], [2.876, 3.154, 3.764]], "O": [[6.663, 5.948, 3.432], [10.053, 10.232, 3.364], [9.308, 6.831, 3.525], [3.487, 3.636, 1.14], [4.537, 6.778, 6.327], [0.21, 1.208, 8.955], [2.125, 6.277, 7.899], [7.801, 0.317, 0.565], [4.654, 10.131, 7.763], [2.734, 8.724, 2.088], [1.508, 0.654, 5.044], [6.517, 4.7, 7.693], [5.788, 0.514, 2.727], [4.517, 8.565, 4.43], [6.877, 8.283, 1.761], [0.441, 7.967, 0.627], [5.931, 2.057, 7.474], [8.685, 6.119, 9.181], [1.878, 1.786, 1.583], [3.59, 6.173, 3.822], [1.267, 3.58, 8.497], [5.999, 2.713, 0.912], [2.864, 1.449, 7.381], [9.125, 3.214, 7.957], [5.523, 5.295, 0.556], [4.245, 3.826, 6.527], [8.568, 4.481, 4.443], [0.658, 5.294, 5.889], [9.666, 1.831, 5.206], [4.93, 0.364, 10.402], [6.943, 2.383, 4.223], [8.171, 7.623, 5.915], [2.827, 6.775, 0.173]], "Si": [[10.387, 2.827, 8.944], [1.222, 6.679, 6.588], [6.131, 0.92, 4.337], [5.343, 3.57, 7.731], [4.896, 3.807, 0.373], [9.202, 8.545, 6.889], [9.97, 3.876, 1.633], [10.401, 0.361, 4.832], [3.662, 7.307, 5.042], [8.247, 5.59, 3.199], [2.227, 3.322, 2.23], [4.468, 9.604, 9.384]]}}, "run_times": ["a learned potential's quench at 7 K/ps in LAMMPS, 4 melts to a run, 4 runs (400 to 402 atoms): 2,794 to 3,921 s each on 4 vCPUs (AMD EPYC, Intel Xeon).", "a learned potential's quench of 6 small cells in LAMMPS (79 atoms): 232 s on 4 vCPUs (AMD EPYC).", "r²SCAN relaxation, 6 runs (79 atoms): 39 to 70 s each on 16 vCPUs (AMD EPYC, Intel Xeon).", "r²SCAN single point, 6 runs (79 atoms): 7 to 19 s each on 16 vCPUs (AMD EPYC, Intel Xeon).", "HSE06 single point, 6 runs (79 atoms): 16 to 37 s each on 16 vCPUs (AMD EPYC, Intel Xeon)."]}